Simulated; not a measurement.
{"material": "Fm-3m Mg₂Si(110) on P4₂/nmc HfO₂(100)", "family": "junctions of semiconductors and insulators", "design": {"substrate": "HfO2 P4_2/nmc", "film": "Mg2Si", "fit": 1}, "method": "One abrupt interface between two stoichiometric slabs in vacuum, at 0 K, with the film strained to the substrate. Indices are on the axes of each space group's standard setting. Each crystal was relaxed beforehand in r²SCAN+rVV10 in VASP. The learned potential PET-MAD ranked its faces and endings, and with D3 chose the arrangement, and but for magnetic metals and some other magnets set the film's thinning and inner displacements and each slab's far face, which DFT holds as they are. r²SCAN+rVV10 in our DFT code (PAW, 480 eV, dipole correction) relaxed up to 6 Å on each side of the interface, and the same atoms of each slab alone, for up to three pairs of endings. The values are those of the pair with the highest work of separation less the cost of its two cuts, which is the potential's less what the bare slabs gain in DFT. Band edges are those of the unstrained bulk crystals in HSE06, plus any spin–orbit shift from r²SCAN in VASP, lined up by the atoms' potentials in each slab's middle, and followed to the interface along any field there.", "check_against_measurements": {"summary": "The valence offsets were compared with published measurements on 103 pairs, whatever face was measured, and the conduction offsets on 40, many of them derived from measured gaps. They were 0.91 and 0.93 eV off (root mean square). Half of the valence offsets were within 0.38 eV, but 19 missed by over 1 eV, and the worst by 3.9 eV. Sorted afterwards, those with a face that is said to be made neutral by a partly filled plane, or with a warning of a field, did no better than predicting no change, and those with a gap of over 6 eV were about 1.2 eV off. The work and the dipole are unchecked. About a fifth of the library was added after this comparison: most of its magnets, ordered alloys and semimetals, every crystal of over 24 atoms, and those with Pr, Nd or a noble gas.", "properties": {"valence offset": {"bar": "missed, with a mean error in a change of 0.92 eV, against a bar of 0.35 and 1.76 for predicting no change", "least_change_taken_as_resolved": "0.95 eV"}, "conduction offset": {"bar": "missed, with a mean error in a change of 0.70 eV, against a bar of 0.35 and 1.42 for predicting no change", "least_change_taken_as_resolved": "0.95 eV"}}}, "known_limit": "Our DFT code often warns that a k-mesh, which is shifted off Γ, lacks the crystal's symmetry. For 107 bulk crystals with that warning, the HSE06 gaps were within 0.1 eV of VASP's. Its effect on the slabs is untested.", "warnings": ["Nothing tests how far the two crystals would react in time, or whether this interface could be grown. Other faces, endings or oxygen contents can give very different values."], "caution": "Some of these results are doubtful; see the notes after them.", "substrate": {"formula": "HfO2", "space_group": "P4_2/nmc", "lattice_lengths_A": [3.564, 3.564, 5.152], "face": "(100)", "cells_in_the_ending": 1, "outer_planes_before_relaxing": "HfO₂, HfO₂ at 1.8 Å", "on_the_relaxed_bare_face": "each element's outermost atom lies at a depth of 0.0 Å for O and 0.3 Å for Hf", "hse06_gap_eV": 6.3, "r2scan_rvv10_gap_without_spin_orbit_coupling_eV": 5.16, "spin_orbit_coupling_included": true, "bare_ionisation_energy_eV": 7.18, "bare_electron_affinity_eV": 0.88}, "film": {"formula": "Mg2Si", "space_group": "Fm-3m", "lattice_lengths_A": [6.322, 6.322, 6.322], "face": "(110)", "cells_in_the_ending": 1, "outer_planes_before_relaxing": "Mg₂Si, Mg₂Si at 2.2 Å", "on_the_relaxed_bare_face": "each element's outermost atom lies at a depth of 0.0 Å for Si and 0.1 Å for Mg", "note": "The lattice lengths are the unstrained crystal's, and the bare levels the strained film's.", "hse06_gap_eV": 0.54, "r2scan_rvv10_gap_without_spin_orbit_coupling_eV": 0.4, "spin_orbit_coupling_included": false, "bare_ionisation_energy_eV": 4.14, "bare_electron_affinity_eV": 3.6}, "fit": "2 cells of Mg₂Si(110) on 3 of HfO₂(100), with [001] along [011], in 55.1 Å² and 159 atoms; the film is strained by −0.2% and −2.4% in the plane and +0.8% along its normal", "values": {"valence_offset_eV": 4.74, "conduction_offset_eV": -1.03, "work_of_separation_J_per_m2": 1.51, "shortest_distance_across_A": 1.94, "interface_dipole_eV": 1.69, "alignment": "straddling (type I), with the lower conduction edge in Mg₂Si and the higher valence edge in Mg₂Si"}, "standard_errors": {}, "definitions": {"valence_offset_eV": "The film's valence edge less the substrate's.", "conduction_offset_eV": "The film's conduction edge less the substrate's.", "work_of_separation_J_per_m2": "The energy to part the interface into two relaxed slabs, with the film still strained.", "shortest_distance_across_A": "The shortest distance between an atom of the substrate and one of the film.", "interface_dipole_eV": "How far joining raises the film's levels against the substrate's, from where a common vacuum level puts them."}, "search": ["the learned potential PET-MAD, with D3's dispersion, relaxed 32 placings, and has a work of separation of 1.74 J/m² for this one", "HfO₂ ends, before relaxing and in one cell of its face, in HfO₂, HfO₂ at 1.8 Å", "Mg₂Si ends, before relaxing and in one cell of its face, in Mg₂Si, Mg₂Si at 2.2 Å"], "other_endings": [], "bonding": "shortest distance across 1.94 Å (Mg–O, the film's atom first); contacts within 1.17 times their covalent radii and 0.7 Å of both atoms' shortest: Mg–O 7.3 per nm² at 1.94–2.13 Å, Si–Hf 1.8 per nm² at 2.68 Å, Mg–Hf 1.8 per nm² at 3.42 Å", "structure": {"cell_A": [[3.564, 5.152, 0.0], [-7.128, 5.152, 0.0], [0.0, 0.0, 56.0]], "symbols": "Hf O O Hf O O Hf O O Hf O O Hf O O Hf O O Hf O O Hf O O Hf O O Hf O O Hf O O Hf O O Hf O O Hf O O Hf O O Hf O O Hf O O Hf O O Hf O O Hf O O Hf O O Hf O O Hf O O Hf O O Hf O O Hf O O Hf O O Hf O O Hf O O Hf O O Hf O O Hf O O Hf O O Mg Mg Si Mg Mg Si Mg Mg Si Mg Mg Si Mg Mg Si Mg Mg Si Mg Mg Si Mg Mg Si Mg Mg Si Mg Mg Si Mg Mg Si Mg Mg Si Mg Mg Si Mg Mg Si Mg Mg Si Mg Mg Si Mg Mg Si Mg Mg Si Mg Mg Si Mg Mg Si", "substrate_atoms": 99, "positions_from_the_learned_potential_A": [[-3.56, 7.2, 7.8], [-1.78, 6.06, 7.46], [-1.78, 8.49, 7.53], [-1.78, 4.68, 9.07], [-3.56, 5.85, 9.31], [-3.57, 8.47, 9.36], [-3.56, 7.67, 11.29], [-1.78, 6.72, 11.28], [-5.35, 4.14, 11.13], [-1.78, 5.15, 12.97], [-3.56, 6.19, 12.97], [-3.56, 8.77, 12.97], [-3.56, 7.73, 14.75], [-1.78, 6.69, 14.75], [-5.35, 4.11, 14.75], [-1.78, 5.15, 16.53], [-3.56, 6.19, 16.53], [-3.56, 8.77, 16.53], [-3.56, 7.73, 18.31], [-1.78, 6.69, 18.31], [-5.35, 4.11, 18.31], [-1.78, 5.15, 20.1], [-3.56, 6.19, 20.1], [-3.56, 8.77, 20.1], [-3.65, 7.65, 21.79], [-1.79, 6.64, 21.96], [-5.08, 4.13, 21.95], [-1.81, 5.14, 23.55], [-3.71, 6.22, 23.6], [-3.4, 8.74, 23.54], [-3.58, 7.58, 25.21], [-1.91, 6.21, 25.37], [-1.81, 8.79, 25.51], [-0.0, 2.05, 7.8], [-5.35, 6.06, 7.46], [1.78, 3.34, 7.53], [-5.35, 4.68, 9.07], [0.0, 0.69, 9.31], [-0.0, 3.31, 9.36], [0.0, 2.52, 11.29], [-5.35, 6.72, 11.28], [1.78, 4.14, 11.13], [-5.35, 5.15, 12.97], [0.0, 1.04, 12.97], [0.0, 3.61, 12.97], [0.0, 2.58, 14.75], [-5.35, 6.69, 14.75], [1.78, 4.11, 14.75], [-5.35, 5.15, 16.53], [0.0, 1.04, 16.53], [0.0, 3.61, 16.53], [0.0, 2.58, 18.31], [-5.35, 6.69, 18.31], [1.78, 4.11, 18.31], [-5.35, 5.15, 20.1], [0.0, 1.04, 20.1], [0.0, 3.61, 20.1], [0.0, 2.6, 21.86], [-5.4, 6.71, 21.72], [1.7, 4.09, 21.98], [-5.27, 4.87, 23.84], [0.21, 0.97, 23.74], [-0.4, 3.55, 23.79], [0.19, 2.41, 25.38], [-5.16, 6.32, 25.8], [1.85, 3.69, 25.14], [-0.0, 7.2, 7.8], [1.78, 6.06, 7.46], [-1.78, 3.34, 7.53], [1.78, 4.68, 9.07], [0.0, 5.85, 9.31], [-3.57, 3.31, 9.36], [0.0, 7.67, 11.29], [-1.78, 1.57, 11.28], [-1.78, 4.14, 11.13], [1.78, 5.15, 12.97], [-0.0, 6.19, 12.97], [-3.56, 3.61, 12.97], [-3.56, 2.58, 14.75], [-1.78, 1.54, 14.75], [-1.78, 4.11, 14.75], [1.78, 5.15, 16.53], [-0.0, 6.19, 16.53], [-3.56, 3.61, 16.53], [-3.56, 2.58, 18.31], [-1.78, 1.54, 18.31], [-1.78, 4.11, 18.31], [1.78, 5.15, 20.1], [-0.0, 6.19, 20.1], [-3.56, 3.61, 20.1], [-3.53, 2.58, 21.85], [-1.74, 1.5, 21.97], [-1.87, 4.05, 21.82], [1.91, 5.2, 23.74], [0.01, 6.11, 23.66], [-3.36, 3.61, 23.93], [-0.17, 7.32, 25.42], [-1.77, 1.53, 25.34], [-0.34, 3.28, 27.03], [2.28, 3.37, 48.42], [0.6, 1.0, 48.42], [-0.35, 3.47, 48.54], [-1.21, 2.21, 46.28], [0.52, 4.74, 46.28], [3.22, 4.77, 46.3], [2.34, 3.48, 44.01], [0.54, 0.9, 44.01], [-0.34, 3.48, 44.01], [-1.22, 2.19, 41.76], [0.54, 4.76, 41.76], [3.22, 4.76, 41.76], [2.34, 3.48, 39.51], [0.54, 0.9, 39.51], [-0.34, 3.48, 39.51], [-1.22, 2.19, 37.26], [0.54, 4.76, 37.25], [3.22, 4.76, 37.25], [2.34, 3.48, 35.0], [0.54, 0.9, 35.0], [-0.34, 3.48, 35.0], [-1.23, 2.18, 32.72], [0.53, 4.75, 32.76], [3.22, 4.77, 32.8], [2.25, 3.5, 30.54], [-6.54, 5.93, 30.39], [-0.38, 3.43, 30.54], [-1.28, 2.1, 28.27], [0.45, 4.68, 28.12], [3.1, 4.68, 28.27], [-1.29, 5.95, 48.42], [-2.97, 3.57, 48.42], [-3.91, 6.05, 48.54], [-4.78, 4.79, 46.28], [-3.04, 7.31, 46.28], [-0.34, 7.34, 46.3], [-1.22, 6.05, 44.01], [-3.03, 3.47, 44.01], [-3.91, 6.05, 44.01], [-4.79, 4.77, 41.76], [-3.03, 7.34, 41.76], [-0.34, 7.34, 41.76], [-1.22, 6.05, 39.51], [-3.03, 3.47, 39.51], [-3.91, 6.05, 39.51], [-4.79, 4.77, 37.26], [-3.03, 7.34, 37.25], [-0.34, 7.34, 37.25], [-1.22, 6.05, 35.0], [-3.03, 3.47, 35.0], [-3.91, 6.05, 35.0], [-4.77, 4.78, 32.74], [-3.01, 7.36, 32.73], [-0.34, 7.34, 32.77], [-1.15, 5.99, 30.49], [-3.09, 3.53, 30.37], [-3.89, 6.07, 30.56], [-5.24, 4.81, 27.2], [-2.85, 7.6, 28.75], [-0.34, 7.37, 28.19]], "relaxed_positions_A": [[-3.56, 7.2, 7.8], [-1.78, 6.06, 7.46], [-1.78, 8.49, 7.53], [-1.78, 4.68, 9.07], [-3.56, 5.85, 9.31], [-3.57, 8.47, 9.36], [-3.56, 7.67, 11.29], [-1.78, 6.72, 11.28], [-5.35, 4.14, 11.13], [-1.78, 5.15, 12.97], [-3.56, 6.19, 12.97], [-3.56, 8.77, 12.97], [-3.56, 7.73, 14.75], [-1.78, 6.69, 14.75], [-5.35, 4.11, 14.75], [-1.78, 5.15, 16.53], [-3.56, 6.19, 16.53], [-3.56, 8.77, 16.53], [-3.56, 7.73, 18.31], [-1.78, 6.69, 18.31], [-5.35, 4.11, 18.31], [-1.78, 5.15, 20.1], [-3.56, 6.19, 20.1], [-3.56, 8.77, 20.1], [-3.65, 7.69, 21.84], [-1.79, 6.69, 21.93], [-5.09, 4.18, 21.94], [-1.83, 5.18, 23.54], [-3.72, 6.26, 23.55], [-3.36, 8.77, 23.58], [-3.6, 7.65, 25.28], [-1.94, 6.24, 25.33], [-1.76, 8.82, 25.54], [-0.0, 2.05, 7.8], [-5.35, 6.06, 7.46], [1.78, 3.34, 7.53], [-5.35, 4.68, 9.07], [0.0, 0.69, 9.31], [-0.0, 3.31, 9.36], [0.0, 2.52, 11.29], [-5.35, 6.72, 11.28], [1.78, 4.14, 11.13], [-5.35, 5.15, 12.97], [0.0, 1.04, 12.97], [0.0, 3.61, 12.97], [0.0, 2.58, 14.75], [-5.35, 6.69, 14.75], [1.78, 4.11, 14.75], [-5.35, 5.15, 16.53], [0.0, 1.04, 16.53], [0.0, 3.61, 16.53], [0.0, 2.58, 18.31], [-5.35, 6.69, 18.31], [1.78, 4.11, 18.31], [-5.35, 5.15, 20.1], [0.0, 1.04, 20.1], [0.0, 3.61, 20.1], [-0.0, 2.62, 21.91], [-5.4, 6.78, 21.65], [1.71, 4.13, 21.97], [-5.25, 4.91, 23.89], [0.21, 1.01, 23.66], [-0.44, 3.57, 23.79], [0.19, 2.4, 25.37], [-5.15, 6.31, 25.75], [1.81, 3.69, 25.06], [-0.0, 7.2, 7.8], [1.78, 6.06, 7.46], [-1.78, 3.34, 7.53], [1.78, 4.68, 9.07], [0.0, 5.85, 9.31], [-3.57, 3.31, 9.36], [0.0, 7.67, 11.29], [-1.78, 1.57, 11.28], [-1.78, 4.14, 11.13], [1.78, 5.15, 12.97], [0.0, 6.19, 12.97], [-3.56, 3.61, 12.97], [-3.56, 2.58, 14.75], [-1.78, 1.54, 14.75], [-1.78, 4.11, 14.75], [1.78, 5.15, 16.53], [0.0, 6.19, 16.53], [-3.56, 3.61, 16.53], [-3.56, 2.58, 18.31], [-1.78, 1.54, 18.31], [-1.78, 4.11, 18.31], [1.78, 5.15, 20.1], [0.0, 6.19, 20.1], [-3.56, 3.61, 20.1], [-3.54, 2.61, 21.9], [-1.75, 1.54, 21.93], [-1.87, 4.09, 21.8], [1.9, 5.26, 23.75], [-0.0, 6.13, 23.61], [-3.38, 3.63, 23.9], [-0.21, 7.33, 25.46], [-1.78, 1.54, 25.29], [-0.37, 3.28, 26.97], [2.27, 3.28, 48.32], [0.59, 0.91, 48.32], [-0.35, 3.38, 48.44], [-1.22, 2.12, 46.18], [0.52, 4.65, 46.18], [3.21, 4.67, 46.2], [2.33, 3.39, 43.92], [0.53, 0.81, 43.92], [-0.35, 3.38, 43.92], [-1.23, 2.1, 41.67], [0.53, 4.67, 41.67], [3.21, 4.67, 41.67], [2.33, 3.39, 39.41], [0.53, 0.81, 39.41], [-0.35, 3.38, 39.41], [-1.23, 2.1, 37.16], [0.53, 4.67, 37.16], [3.21, 4.67, 37.16], [2.33, 3.39, 34.91], [0.53, 0.81, 34.91], [-0.35, 3.38, 34.91], [-1.23, 2.08, 32.65], [0.53, 4.65, 32.69], [3.22, 4.68, 32.65], [2.25, 3.38, 30.44], [-6.56, 5.83, 30.3], [-0.38, 3.33, 30.44], [-1.28, 2.05, 28.2], [0.42, 4.63, 28.12], [3.09, 4.56, 28.04], [-1.3, 5.86, 48.32], [-2.98, 3.48, 48.32], [-3.92, 5.96, 48.44], [-4.78, 4.7, 46.18], [-3.05, 7.22, 46.18], [-0.35, 7.25, 46.2], [-1.23, 5.96, 43.92], [-3.04, 3.38, 43.92], [-3.92, 5.96, 43.92], [-4.8, 4.67, 41.67], [-3.04, 7.25, 41.67], [-0.35, 7.25, 41.67], [-1.23, 5.96, 39.41], [-3.04, 3.38, 39.41], [-3.92, 5.96, 39.41], [-4.8, 4.67, 37.16], [-3.04, 7.25, 37.16], [-0.35, 7.25, 37.16], [-1.23, 5.96, 34.91], [-3.04, 3.38, 34.91], [-3.92, 5.96, 34.91], [-4.79, 4.68, 32.65], [-3.03, 7.26, 32.64], [-0.35, 7.24, 32.65], [-1.2, 5.89, 30.46], [-3.07, 3.42, 30.36], [-3.92, 5.95, 30.36], [-5.13, 4.84, 27.29], [-2.84, 7.51, 28.62], [-0.32, 7.31, 28.14]], "largest_force_eV_per_A": 0.067}, "notes_on_the_results": {"warnings": ["The joined cell has rearranged, moving an atom of O in HfO₂ by 2.2 Å, and another search could end elsewhere.", "The crystals have begun to react or mix, and the values include that. These atoms have lost at least half of their shortest bonds to their own crystal, and are bonded to the other: 1 O of HfO₂ (from Hf to Mg)."]}, "run_times": ["structure search with the learned potential PET-MAD and D3 (159 atoms): 347 s on 16 vCPUs (Intel Xeon).", "r²SCAN+rVV10 potentials and edges of a bulk crystal in our DFT code, 2 runs (3 to 6 atoms): 4 to 5 s each on 16 vCPUs (AMD EPYC).", "HSE06 band edges of a bulk crystal in our DFT code, 2 runs (3 to 6 atoms): 7 s each on 16 vCPUs (AMD EPYC).", "r²SCAN+rVV10 relaxation of a slab in our DFT code, 3 runs (60 to 159 atoms): 31 to 753 s each on 16 vCPUs (AMD EPYC, Intel Xeon).", "r²SCAN+rVV10 single point of a slab in our DFT code, 3 runs (60 to 159 atoms): 39 to 316 s each on 16 vCPUs (AMD EPYC, Intel Xeon)."]}